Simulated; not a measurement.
{"material": "Cmcm InI(001) on F-43m GaAs(110)", "family": "junctions of semiconductors and insulators", "design": {"substrate": "GaAs", "film": "InI", "fit": 1}, "method": "One abrupt interface between two stoichiometric slabs in vacuum, at 0 K, with the film strained to the substrate. Indices are on the axes of each space group's standard setting. Each crystal was relaxed beforehand in r²SCAN+rVV10 in VASP. The learned potential PET-MAD ranked its faces and endings, and with D3 chose the arrangement, and but for magnetic metals and some other magnets set the film's thinning and inner displacements and each slab's far face, which DFT holds as they are. r²SCAN+rVV10 in our DFT code (PAW, 480 eV, dipole correction) relaxed up to 6 Å on each side of the interface, and the same atoms of each slab alone, for up to three pairs of endings. The values are those of the pair with the highest work of separation less the cost of its two cuts, which is the potential's less what the bare slabs gain in DFT. Band edges are those of the unstrained bulk crystals in HSE06, plus any spin–orbit shift from r²SCAN in VASP, lined up by the atoms' potentials in each slab's middle, and followed to the interface along any field there.", "check_against_measurements": {"summary": "The valence offsets were compared with published measurements on 103 pairs, whatever face was measured, and the conduction offsets on 40, many of them derived from measured gaps. They were 0.91 and 0.93 eV off (root mean square). Half of the valence offsets were within 0.38 eV, but 19 missed by over 1 eV, and the worst by 3.9 eV. Sorted afterwards, those with a face that is said to be made neutral by a partly filled plane, or with a warning of a field, did no better than predicting no change, and those with a gap of over 6 eV were about 1.2 eV off. The work and the dipole are unchecked. About a fifth of the library was added after this comparison: most of its magnets, ordered alloys and semimetals, every crystal of over 24 atoms, and those with Pr, Nd or a noble gas.", "properties": {"valence offset": {"bar": "missed, with a mean error in a change of 0.92 eV, against a bar of 0.35 and 1.76 for predicting no change", "least_change_taken_as_resolved": "0.95 eV"}, "conduction offset": {"bar": "missed, with a mean error in a change of 0.70 eV, against a bar of 0.35 and 1.42 for predicting no change", "least_change_taken_as_resolved": "0.95 eV"}}}, "known_limit": "Our DFT code often warns that a k-mesh, which is shifted off Γ, lacks the crystal's symmetry. For 107 bulk crystals with that warning, the HSE06 gaps were within 0.1 eV of VASP's. Its effect on the slabs is untested.", "warnings": ["Nothing tests how far the two crystals would react in time, or whether this interface could be grown. Other faces, endings or oxygen contents can give very different values."], "caution": "Some of these results are doubtful; see the notes after them.", "substrate": {"formula": "GaAs", "space_group": "F-43m", "lattice_lengths_A": [5.65, 5.65, 5.65], "face": "(110)", "cells_in_the_ending": 1, "outer_planes_before_relaxing": "GaAs, GaAs at 2.0 Å", "on_the_relaxed_bare_face": "each element's outermost atom lies at a depth of 0.0 Å for As and 0.7 Å for Ga", "hse06_gap_eV": 1.31, "r2scan_rvv10_gap_without_spin_orbit_coupling_eV": 1.02, "spin_orbit_coupling_included": true, "bare_ionisation_energy_eV": 5.17, "bare_electron_affinity_eV": 3.86}, "film": {"formula": "InI", "space_group": "Cmcm", "lattice_lengths_A": [4.852, 12.628, 4.711], "face": "(001)", "cells_in_the_ending": 1, "outer_planes_before_relaxing": "InI, InI at 2.4 Å", "on_the_relaxed_bare_face": "each element's outermost atom lies at a depth of 0.0 Å for I and 0.1 Å for In", "note": "The lattice lengths are the unstrained crystal's, and the bare levels the strained film's.", "hse06_gap_eV": 1.42, "r2scan_rvv10_gap_without_spin_orbit_coupling_eV": 1.26, "spin_orbit_coupling_included": true, "bare_ionisation_energy_eV": 4.98, "bare_electron_affinity_eV": 3.57}, "fit": "3 cells of InI(001) on 4 of GaAs(110), with [110] along [1-1-2], in 90.3 Å² and 156 atoms; the film is strained by +3.3% and −4.9% in the plane and +2.1% along its normal", "values": {"valence_offset_eV": -0.48, "conduction_offset_eV": -0.37, "work_of_separation_J_per_m2": 0.52, "shortest_distance_across_A": 2.75, "interface_dipole_eV": -0.67, "alignment": "staggered (type II), with the lower conduction edge in InI and the higher valence edge in GaAs"}, "standard_errors": {}, "definitions": {"valence_offset_eV": "The film's valence edge less the substrate's.", "conduction_offset_eV": "The film's conduction edge less the substrate's.", "work_of_separation_J_per_m2": "The energy to part the interface into two relaxed slabs, with the film still strained.", "shortest_distance_across_A": "The shortest distance between an atom of the substrate and one of the film.", "interface_dipole_eV": "How far joining raises the film's levels against the substrate's, from where a common vacuum level puts them."}, "search": ["the learned potential PET-MAD, with D3's dispersion, relaxed 32 placings, and has a work of separation of 0.46 J/m² for this one", "GaAs ends, before relaxing and in one cell of its face, in GaAs, GaAs at 2.0 Å", "InI ends, before relaxing and in one cell of its face, in InI, InI at 2.4 Å"], "other_endings": [], "bonding": "shortest distance across 2.75 Å (I–Ga, the film's atom first); contacts within 1.17 times their covalent radii and 0.7 Å of both atoms' shortest: I–Ga 3.3 per nm² at 2.75–2.85 Å, In–Ga 1.1 per nm² at 2.78 Å, In–As 3.3 per nm² at 2.79–2.91 Å", "structure": {"cell_A": [[3.995, 5.65, 0.0], [-11.985, 5.65, 0.0], [0.0, 0.0, 60.48]], "symbols": "Ga As Ga As Ga As Ga As Ga As Ga As Ga As Ga As Ga As Ga As Ga As Ga As Ga As Ga As Ga As Ga As Ga As Ga As Ga As Ga As Ga As Ga As Ga As Ga As Ga As Ga As Ga As Ga As Ga As Ga As Ga As Ga As Ga As Ga As Ga As Ga As Ga As Ga As Ga As Ga As Ga As Ga As Ga As Ga As Ga As Ga As Ga As Ga As In I In I In I In I In I In I In I In I In I In I In I In I In I In I In I In I In I In I In I In I In I In I In I In I In I In I In I In I In I In I", "substrate_atoms": 96, "positions_from_the_learned_potential_A": [[-6.0, 8.07, 7.56], [-8.0, 6.88, 6.89], [-7.99, 5.66, 9.05], [-6.0, 9.9, 9.15], [-5.99, 8.46, 11.14], [-7.99, 7.04, 11.11], [-7.99, 5.65, 13.13], [-5.99, 9.89, 13.13], [-5.99, 8.47, 15.12], [-7.99, 7.06, 15.12], [-7.99, 5.65, 17.12], [-5.99, 9.89, 17.12], [-5.99, 8.47, 19.12], [-7.99, 7.06, 19.12], [-7.99, 5.65, 21.12], [-5.99, 9.89, 21.12], [-5.99, 8.47, 23.11], [-7.99, 7.06, 23.11], [-7.99, 5.65, 25.1], [-5.99, 9.89, 25.12], [-6.0, 8.48, 27.13], [-8.01, 7.1, 27.07], [-7.95, 5.5, 28.87], [-5.98, 9.84, 29.17], [-2.0, 8.07, 7.56], [-4.0, 6.88, 6.89], [-4.0, 5.66, 9.05], [-6.0, 4.25, 9.15], [-2.0, 8.46, 11.14], [-4.0, 7.04, 11.11], [-3.99, 5.65, 13.13], [-5.99, 4.24, 13.13], [-2.0, 8.47, 15.12], [-3.99, 7.06, 15.12], [-3.99, 5.65, 17.12], [-5.99, 4.24, 17.12], [-2.0, 8.47, 19.12], [-3.99, 7.06, 19.12], [-3.99, 5.65, 21.12], [-5.99, 4.24, 21.12], [-2.0, 8.47, 23.11], [-3.99, 7.06, 23.11], [-3.99, 5.64, 25.09], [-5.99, 4.23, 25.11], [-1.97, 8.45, 27.1], [-4.0, 7.09, 27.07], [-4.01, 5.46, 28.85], [-5.97, 4.09, 29.18], [-9.99, 8.07, 7.56], [-0.01, 1.23, 6.89], [-0.0, 0.01, 9.05], [1.99, 4.25, 9.15], [-9.99, 8.46, 11.14], [-0.0, 1.39, 11.11], [-11.98, 5.65, 13.13], [2.0, 4.24, 13.13], [2.0, 2.82, 15.12], [0.0, 1.41, 15.12], [0.0, 0.0, 17.12], [2.0, 4.24, 17.12], [2.0, 2.82, 19.12], [0.0, 1.41, 19.12], [3.99, 5.65, 21.12], [2.0, 4.24, 21.12], [2.0, 2.82, 23.11], [-0.0, 1.41, 23.11], [-0.0, 0.0, 25.11], [2.0, 4.22, 25.13], [1.98, 2.89, 27.22], [0.01, 1.43, 27.11], [-8.07, 11.1, 28.92], [2.02, 4.02, 29.39], [-2.0, 2.42, 7.56], [-0.01, 6.88, 6.89], [-0.0, 5.66, 9.05], [-2.0, 4.25, 9.15], [-2.0, 2.81, 11.14], [-0.0, 7.04, 11.11], [0.0, 5.65, 13.13], [-2.0, 4.24, 13.13], [-2.0, 2.82, 15.12], [-0.0, 7.06, 15.12], [-0.0, 5.65, 17.12], [-2.0, 4.24, 17.12], [-2.0, 2.82, 19.12], [0.0, 7.06, 19.12], [0.0, 5.65, 21.12], [-2.0, 4.24, 21.12], [-2.0, 2.82, 23.11], [-0.0, 7.06, 23.11], [0.01, 5.63, 25.08], [-1.99, 4.23, 25.11], [-1.98, 2.83, 27.12], [0.01, 7.03, 27.09], [0.14, 5.48, 29.0], [-2.0, 4.17, 29.2], [-10.55, 5.99, 53.51], [2.81, 4.17, 53.59], [1.09, 5.8, 51.26], [-0.2, 2.02, 51.19], [-10.21, 6.19, 48.7], [3.06, 4.34, 48.69], [1.16, 5.87, 46.29], [-0.12, 2.08, 46.29], [-10.21, 6.19, 43.89], [3.06, 4.34, 43.88], [1.16, 5.87, 41.48], [-0.12, 2.08, 41.48], [-10.21, 6.19, 39.08], [3.06, 4.34, 39.07], [1.16, 5.87, 36.67], [-0.12, 2.08, 36.67], [-10.35, 5.91, 34.07], [2.89, 4.12, 34.25], [-3.07, 1.99, 30.58], [-0.16, 1.32, 31.33], [-1.23, 4.11, 53.51], [-3.84, 2.28, 53.59], [-5.57, 3.92, 51.26], [-2.86, 5.78, 51.19], [-0.88, 4.31, 48.7], [-3.6, 2.45, 48.69], [-5.5, 3.99, 46.29], [-2.78, 5.84, 46.29], [-0.88, 4.31, 43.89], [-3.6, 2.45, 43.88], [-5.5, 3.99, 41.48], [-2.78, 5.84, 41.48], [-0.88, 4.31, 39.08], [-3.6, 2.45, 39.07], [-5.5, 3.99, 36.67], [-2.78, 5.84, 36.67], [-0.65, 4.14, 33.99], [-3.67, 2.49, 33.57], [-6.3, 4.16, 32.06], [-3.85, 6.61, 31.36], [-3.89, 7.87, 53.51], [-6.51, 6.05, 53.59], [-8.23, 7.69, 51.26], [-5.52, 9.55, 51.19], [-3.55, 8.07, 48.7], [-6.26, 6.22, 48.69], [-8.16, 7.76, 46.29], [-5.45, 9.61, 46.29], [-3.55, 8.07, 43.89], [-6.26, 6.22, 43.88], [-8.16, 7.76, 41.48], [-5.45, 9.61, 41.48], [-3.55, 8.07, 39.08], [-6.26, 6.22, 39.07], [-8.16, 7.76, 36.67], [-5.45, 9.61, 36.67], [-3.63, 8.12, 34.49], [-6.27, 6.28, 34.6], [-5.91, 9.07, 31.85], [-8.09, 6.9, 31.21]], "relaxed_positions_A": [[-6.0, 8.07, 7.56], [-8.0, 6.88, 6.89], [-7.99, 5.66, 9.05], [-6.0, 9.9, 9.15], [-5.99, 8.46, 11.14], [-7.99, 7.04, 11.11], [-7.99, 5.65, 13.13], [-5.99, 9.89, 13.13], [-5.99, 8.47, 15.12], [-7.99, 7.06, 15.12], [-7.99, 5.65, 17.12], [-5.99, 9.89, 17.12], [-5.99, 8.47, 19.12], [-7.99, 7.06, 19.12], [-7.99, 5.65, 21.12], [-5.99, 9.89, 21.12], [-5.99, 8.47, 23.11], [-7.99, 7.06, 23.11], [-7.99, 5.64, 25.09], [-5.99, 9.88, 25.12], [-6.0, 8.47, 27.13], [-8.0, 7.1, 27.06], [-7.94, 5.5, 28.86], [-5.97, 9.83, 29.17], [-2.0, 8.07, 7.56], [-4.0, 6.88, 6.89], [-4.0, 5.66, 9.05], [-6.0, 4.25, 9.15], [-2.0, 8.46, 11.14], [-4.0, 7.04, 11.11], [-3.99, 5.65, 13.13], [-5.99, 4.24, 13.13], [-2.0, 8.47, 15.12], [-3.99, 7.06, 15.12], [-3.99, 5.65, 17.12], [-5.99, 4.24, 17.12], [-2.0, 8.47, 19.12], [-3.99, 7.06, 19.12], [-3.99, 5.65, 21.12], [-5.99, 4.24, 21.12], [-2.0, 8.47, 23.11], [-3.99, 7.06, 23.11], [-3.99, 5.64, 25.09], [-5.99, 4.23, 25.11], [-1.97, 8.46, 27.1], [-3.98, 7.09, 27.07], [-4.0, 5.47, 28.85], [-5.96, 4.1, 29.17], [-9.99, 8.07, 7.56], [-0.01, 1.23, 6.89], [-0.0, 0.01, 9.05], [1.99, 4.25, 9.15], [-9.99, 8.46, 11.14], [-0.0, 1.39, 11.11], [-11.98, 5.65, 13.13], [2.0, 4.24, 13.13], [2.0, 2.82, 15.12], [0.0, 1.41, 15.12], [0.0, 0.0, 17.12], [2.0, 4.24, 17.12], [2.0, 2.82, 19.12], [0.0, 1.41, 19.12], [3.99, 5.65, 21.12], [2.0, 4.24, 21.12], [2.0, 2.82, 23.11], [0.0, 1.41, 23.11], [-0.0, 0.0, 25.11], [2.01, 4.22, 25.13], [1.99, 2.9, 27.21], [0.02, 1.43, 27.11], [-8.05, 11.1, 28.92], [2.03, 4.03, 29.37], [-2.0, 2.42, 7.56], [-0.01, 6.88, 6.89], [-0.0, 5.66, 9.05], [-2.0, 4.25, 9.15], [-2.0, 2.81, 11.14], [-0.0, 7.04, 11.11], [0.0, 5.65, 13.13], [-2.0, 4.24, 13.13], [-2.0, 2.82, 15.12], [0.0, 7.06, 15.12], [0.0, 5.65, 17.12], [-2.0, 4.24, 17.12], [-2.0, 2.82, 19.12], [0.0, 7.06, 19.12], [0.0, 5.65, 21.12], [-2.0, 4.24, 21.12], [-2.0, 2.82, 23.11], [0.0, 7.06, 23.11], [0.01, 5.63, 25.08], [-1.99, 4.22, 25.12], [-1.99, 2.82, 27.14], [0.01, 7.02, 27.08], [0.12, 5.48, 29.01], [-2.0, 4.15, 29.23], [-10.58, 6.01, 53.54], [2.78, 4.19, 53.62], [1.06, 5.82, 51.29], [-0.23, 2.04, 51.22], [-10.24, 6.21, 48.73], [3.03, 4.36, 48.72], [1.12, 5.89, 46.32], [-0.15, 2.1, 46.32], [-10.24, 6.21, 43.92], [3.03, 4.36, 43.91], [1.12, 5.89, 41.51], [-0.15, 2.1, 41.51], [-10.24, 6.21, 39.11], [3.03, 4.36, 39.1], [1.12, 5.89, 36.7], [-0.15, 2.1, 36.7], [-10.37, 5.87, 34.03], [2.86, 4.16, 34.28], [-3.04, 1.94, 30.62], [-0.14, 1.35, 31.32], [-1.26, 4.13, 53.54], [-3.88, 2.3, 53.62], [-5.6, 3.94, 51.29], [-2.89, 5.8, 51.22], [-0.92, 4.32, 48.73], [-3.63, 2.47, 48.72], [-5.53, 4.01, 46.32], [-2.82, 5.86, 46.32], [-0.92, 4.32, 43.92], [-3.63, 2.47, 43.91], [-5.53, 4.01, 41.51], [-2.82, 5.86, 41.51], [-0.92, 4.32, 39.11], [-3.63, 2.47, 39.1], [-5.53, 4.01, 36.7], [-2.82, 5.86, 36.7], [-0.7, 4.16, 34.09], [-3.66, 2.51, 33.57], [-6.31, 4.16, 32.06], [-3.83, 6.65, 31.36], [-3.92, 7.89, 53.54], [-6.54, 6.07, 53.62], [-8.26, 7.71, 51.29], [-5.56, 9.57, 51.22], [-3.58, 8.09, 48.73], [-6.29, 6.24, 48.72], [-8.2, 7.78, 46.32], [-5.48, 9.63, 46.32], [-3.58, 8.09, 43.92], [-6.29, 6.24, 43.91], [-8.2, 7.78, 41.51], [-5.48, 9.63, 41.51], [-3.58, 8.09, 39.11], [-6.29, 6.24, 39.1], [-8.2, 7.78, 36.7], [-5.48, 9.63, 36.7], [-3.69, 8.13, 34.5], [-6.31, 6.29, 34.62], [-5.91, 9.06, 31.85], [-8.08, 6.95, 31.19]], "largest_force_eV_per_A": 0.047}, "notes_on_the_results": {"warnings": ["The joined cell has rearranged, moving an atom of I in InI by 3.4 Å, and another search could end elsewhere."]}, "run_times": ["structure search with the learned potential PET-MAD and D3 (156 atoms): 326 s on 16 vCPUs (AMD EPYC).", "r²SCAN+rVV10 potentials and edges of a bulk crystal in our DFT code, 2 runs (2 to 4 atoms): 4 to 9 s each on 16 vCPUs (AMD EPYC, Intel Xeon).", "HSE06 band edges of a bulk crystal in our DFT code, 2 runs (2 to 4 atoms): 8 to 11 s each on 16 vCPUs (AMD EPYC, Intel Xeon).", "r²SCAN+rVV10 relaxation of a slab in our DFT code, 3 runs (60 to 156 atoms): 73 to 598 s each on 16 vCPUs (AMD EPYC).", "r²SCAN+rVV10 single point of a slab in our DFT code, 3 runs (60 to 156 atoms): 51 to 430 s each on 16 vCPUs (AMD EPYC, Intel Xeon)."]}